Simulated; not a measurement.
{"formula": "AcPa3O8", "space_group": "R-3m", "property": "magnetic ordering temperature, exchange couplings and magnons", "method": {"name": "r²SCAN linear response, with a classical Monte Carlo", "program": "The DFT code and UppASD 6.0.2", "known_error": "Our tests had too few crystals with such spins to give its error, but a weak ferromagnet's temperature can be over ten times too high."}, "notes": ["These values belong to the calculated collinear order, which may well not be the real one, and another order would have others.", "The spins are turned slightly, with all the electrons free to relax, and the energy is mapped on E = −Σ J e·e over pairs of unit vectors, so a positive J favours parallel spins.", "The response is on a k-mesh of 360 points, with 252 empty bands and a smearing of 0.1 eV.", "The Curie–Weiss temperature is much rougher than an ordering temperature, and can have the wrong sign where couplings compete.", "An element's sites are numbered as they come in the structure.", "The remaining notes are on the crystal's structure and ground state.", "Few compounds of Pa have been made, so a missing competing phase is likelier than usual.", "A partly filled 5f shell has several states in r²SCAN, and a calculation can end in one that is up to 0.1 eV per atom above the lowest, with another gap and another ranking of the magnetic orders.", "r²SCAN can give a metal moments that are too large, or that the real one lacks, and can choose the wrong order."], "caution": "Some of these results are doubtful; see the notes after them.", "values": {"curie_temperature_K": null}, "structure": {"cell": {"a": 3.932, "c": 38.512}, "sites": [["Ac", "3a", 0, 0, 0], ["Pa", "3b", 0, 0, 0.5], ["Pa", "6c", 0, 0, 0.2479], ["O", "6c", 0, 0, 0.0701], ["O", "6c", 0, 0, 0.1869], ["O", "6c", 0, 0, 0.3049], ["O", "6c", 0, 0, 0.4401]], "relaxed_in": "r²SCAN", "starting_structure": "a guess, made by putting other elements into another crystal's structure, and relaxing or resizing it with learned potentials"}, "ground_state": {"method": "r²SCAN", "program": "dft", "energy_above_hull_meV_per_atom": 4, "magnetic_order": "ferromagnetic", "kind_of_order_is_decided_in_this_method": false}, "notes_on_the_results": {"notes": ["Because of the f moments of Pa, none of the figures below is given as a value.", "An oxide or a halide without a gap is often a false metal, whose couplings can be far from the real crystal's.", "In this calculation it is a metal. Its spins are Pa1 0.90 and Pa2 0.55 μB, with what they induce around them. Spin–orbit coupling is left out, and the functional describes the f moments of Pa badly, so what follows may be far from the truth.", "The chief couplings in meV, each with the first atom's number of such neighbours: Pa1–Pa2 +7.1 (6 at 3.87 Å), +0.6 (2 at 5.51 Å), +0.2 (4 at 5.51 Å), −0.9 (4 at 6.77 Å), −0.4 (4 at 6.77 Å), −0.1 (4 at 6.77 Å); Pa1–Pa1 +4.2 (6 at 3.93 Å); Pa2–Pa2 +19.6 (2 at 3.93 Å), +3.8 (4 at 3.93 Å), −0.9 (4 at 6.81 Å), −0.2 (2 at 6.81 Å), +0.03 (3 at 6.96 Å).", "All of one atom's couplings add up to: Pa1 +62.6, Pa2 +69.3 meV. The model fades them out between 7 and 14 Å, and each sum is of the faded ones, though the chief couplings are given whole. Pairs that the crystal's symmetry relates have different couplings in this order, which no Heisenberg model on a rigid lattice would give. One cause may be that the order strains the cell, so that the pairs' lengths differ from those listed by up to 0.02 Å. The couplings are therefore averaged for all but the magnons, and then add up to: Pa1 +62.6, Pa2 +69.3 meV.", "In the model this order is stable against every small turn, so no spiral, canting or other order lies lower.", "In a classical Monte Carlo (UppASD) it orders at 155 K, against 260 K in mean field. In one direction its order has next to no stiffness, since its layers or chains are hardly coupled or since couplings cancel, and a lone layer or chain of such spins never quite orders. So the Monte Carlo's figure is only an estimate: the temperature at which the order spreads across the finite sample that was simulated, or across one of its layers. Whether and where the real crystal orders would depend on its anisotropy and on quantum fluctuations, which are left out. The Curie–Weiss temperature is +240 K.", "Magnons, by UppASD's linear spin-wave theory without anisotropy: their band is 413 meV wide, and the stiffness D of ħω = Dq² is 135 meV Å², the geometric mean of three principal values that run from 16 to 490. That is an exchange stiffness A of 0.63 pJ/m. The higher magnons would be broadened by the electrons' spin flips. The model holds these small moments at a fixed size, so its magnons may be far off.", "The remaining notes are on the crystal's structure and ground state.", "The ground state's moments on protactinium are the spins alone, without the orbital moments that spin–orbit coupling brings. The real moments on protactinium, and their order, may be quite different, or they may vanish.", "The magnetic order is undecided, since an order that lay near or below parallel spins in rougher runs has no final run on this structure.", "A distortion to a lower symmetry strains the crystal by up to 0.4% and shifts atoms by up to 0.01 Å, which is averaged out in the structure that is given.", "r²SCAN puts the filled 5f levels of protactinium too high and the empty ones too low, which can close a gap, and then makes its magnetic order unreliable. Such salts are usually insulators, so the real crystal may well have a gap.", "Spin–orbit coupling takes the ground state's density of states at the Fermi level from 0.27 to 0.40 per eV per atom."]}, "run_times": {"this_property": ["r²SCAN single point (24 atoms, 49 k-points, spin-polarised, light settings): 66 s on 16 vCPUs (Intel Xeon).", "r²SCAN single point with exchange couplings (24 atoms, 360 k-points, spin-polarised): 3.4 h on 32 vCPUs (Intel Xeon).", "UppASD, classical Heisenberg Monte Carlo temperature scan with the model's ground state and spin waves (6 spins and 550 couplings per cell, supercells of some thousands of spins): 54 s on 16 vCPUs (AMD EPYC).", "Together these used 108 vCPU-hours."]}}